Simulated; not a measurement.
{"property": "nucleation of a metal on a surface: a small cluster", "metal": "Mn", "atoms": 2, "substrate": "bare Ge(100), with buckled dimers (p(2×2))", "series": ["Mn clusters on bare Ge(100), with buckled dimers (p(2×2)), by the number of atoms", "Clusters of 2 atoms on bare Ge(100), with buckled dimers (p(2×2)), by the metal", "Clusters of 2 Mn atoms, by the substrate"], "slab": "The slab was cut from the bulk crystal, with 7 atomic layers and an H-capped back. The lowest 2 layers and their H are held. Its cell has 72 atoms. The p(2×2) buckling stands in for the real face's closely related c(4×2).", "method": "Plane-wave PAW DFT in our DFT code, with a dipole correction, a 2×2 k-mesh shifted off Γ and 0.03 eV of Gaussian smearing, from which the energies are extrapolated to none. r²SCAN+rVV10 (cutoff 510 eV) chose the structures. PBEsol (510 eV) and rev-vdW-DF2 (510 eV) relaxed those again wherever they give a value, with no wider search. All are on r²SCAN+rVV10's lattice. HSE06+D3(BJ) (510 eV) gives single points on r²SCAN+rVV10's structures. In our DFT code each final energy had a search for lower electronic states with collinear spins, which doesn't try every magnetic order. There is no spin–orbit, zero-point or thermal term, and no vibrations were calculated. The free atom is in each method's lowest state, which needn't be the real atom's.", "search": "The learned potentials PET-MAD-S v1.6.0 and PET-OMat-S v1.0.0 (with D3) and a third one relaxed 486 random, grown and altered starts, some of them as deep as the lone adatom, and any that split or came within 4.3 Å of its periodic image was dropped. r²SCAN+rVV10 at 450 eV on a 1×1 k-mesh shifted off Γ began to relax 15 of their low structures, and went on with 6, of which 2 had the full settings. A potential also chose some of the relaxations' steps, but every structure here ends on DFT's own forces (at most 0.06 eV/Å, or 0.08 in the other relaxed methods). The lone adatom was relaxed from a structure that another search had found.", "definitions": "On the learned potentials most of this metal's clusters break bonds of this surface, so flat and heaped ones aren't compared. The energies are of the lowest structure that was met by relaxing clusters onto the surface, and include any reaction, so the binding against free atoms is only a lower bound. A positive binding is a gain.", "known_errors": "This method missed our own marks against measurements. In r²SCAN+rVV10, dimers' binding on metals had a median error of 47% (0.09 eV; always guessing the measured median gives 34%), too strong in 6 of 14, with the right sign in 10 of 11 changes over 0.1 eV. Lone atoms' binding, nearly all on metals, had a median error of 26% (0.53 eV; always guessing the measured median gives 15%), too strong in 21 of 26, with the right sign in 48 of 62 changes over 0.1 eV. Whether the flat cluster of six is the lower gave the observed wetting in 50 of 59 pairs, and wrongly said 'wets' in 9 and 'does not wet' in 0, while guessing that metals alone are wetted gets 50. No nitride, silica or passivated face was among these. A search of twice the effort from another seed, on 5 random pairs of this sort, ended over 0.1 eV lower for 3 of 10 structures and as much higher for 1 (by at most 0.6 eV, or 4% of that one's binding against free atoms).", "doubts": ["Some of these results are doubtful; see the notes after them."], "energies_eV": {"binding per atom, against lone adatoms": {"r²SCAN+rVV10": -0.29, "PBEsol": -0.82, "rev-vdW-DF2": -0.52, "HSE06+D3(BJ)": -0.05}, "binding per atom, against free atoms": {"r²SCAN+rVV10": 2.85, "PBEsol": 3.27, "rev-vdW-DF2": 2.82, "HSE06+D3(BJ)": 2.34}}, "agreement_on_the_sign": {"binding per atom, against lone adatoms": "all 4 methods agree"}, "changes_of_form": ["The methods' values for the lowest cluster are of unlike magnetic states, whose atoms' moments sum to 8.4 μB in r²SCAN+rVV10, 0.0 μB in PBEsol, 0.1 μB in rev-vdW-DF2 and 8.7 μB in HSE06+D3(BJ)."], "structures_in_r²SCAN+rVV10": {"surface_cell_ang": [[11.31, 0.0], [0.0, 11.31]], "lowest": {"shape": "a line", "distances_between_neighbours_ang": [2.92], "each_atom's_nearest_in_the_slab_ang": ["Ge 2.56, Ge 2.61, Ge 2.64, Ge 2.76, Ge 2.88", "Ge 2.60, Ge 2.66, Ge 2.67, Ge 2.68, Ge 2.69, Ge 2.72"], "heights_over_the_clean_slab's_highest_atom_but_H_ang": [0.1, 0.01], "slab_bonds_parted": {"Ge–Ge": 1}, "largest_move_of_a_slab_atom_but_H_ang": 1.43, "bader_charge_e": 1.47, "atoms'_Hirshfeld_moments_muB": [4.2, 4.1], "moment_of_the_cell_muB": 8.0, "highest_filled_and_lowest_empty_level_on_the_mesh_from_the_vacuum_eV": [-4.9, -4.45], "binding_within_the_cluster_lifted_off_and_frozen_eV": 0.41, "binding_of_that_frozen_cluster_to_the_slab_eV": 5.28, "distance_to_its_periodic_image_ang": 9.5, "atoms_from_its_middle_ang": ["Mn -1.02 -1.04 0.04", "Mn 1.02 1.04 -0.04"], "nearest_slab_atoms_ang": ["Ge 1.47 -1.58 -0.14", "Ge 2.69 -0.02 -1.74", "Ge -1.59 1.50 -0.02", "Ge -0.15 -2.83 -1.70", "Ge -0.18 2.73 -1.75", "Ge 1.80 3.59 -0.46", "Ge 3.67 1.68 -0.03", "Ge -2.85 0.06 -1.71", "Ge -1.94 -3.77 -0.09", "Ge -3.68 -2.12 -0.90", "Ge 1.24 1.32 -3.23", "Ge -1.51 -1.45 -3.23"]}}, "states_in_HSE06+D3(BJ)": {"lowest": {"moment_of_the_cell_muB": 8.0, "highest_filled_and_lowest_empty_level_on_the_mesh_from_the_vacuum_eV": [-4.94, -4.23]}, "clean slab": {"band_edges_from_the_vacuum_on_a_2x2_mesh_through_Gamma_eV": [-5.05, -4.41]}}, "lone_adatom": {"binding_against_the_free_atom_eV": {"r²SCAN+rVV10": 3.14, "PBEsol": 4.09, "rev-vdW-DF2": 3.35, "HSE06+D3(BJ)": 2.39}, "in_r²SCAN+rVV10": {"each_atom's_nearest_in_the_slab_ang": ["Ge 2.47, Ge 2.47, Ge 2.55, Ge 2.58, Ge 2.63, Ge 2.74"], "heights_over_the_clean_slab's_highest_atom_but_H_ang": [-2.05], "largest_move_of_a_slab_atom_but_H_ang": 1.04, "bader_charge_e": 0.67, "atoms'_Hirshfeld_moments_muB": [3.7], "moment_of_the_cell_muB": 5.0, "highest_filled_and_lowest_empty_level_on_the_mesh_from_the_vacuum_eV": [-4.95, -4.71]}}, "free_atom's_unpaired_electrons": {"r²SCAN+rVV10": 5.0, "PBEsol": 5.0, "rev-vdW-DF2": 5.0, "HSE06+D3(BJ)": 5.0, "r²SCAN+rVV10 in VASP": 5.0}, "clean_slab_in_r²SCAN+rVV10": {"band_edges_from_the_vacuum_on_a_2x2_mesh_through_Gamma_eV": [-4.95, -4.65]}, "notes_on_the_results": {"doubts": ["Under the lone adatom, a slab atom over 4.5 Å away moved by 0.9 Å, so its energy may include a change of the surface itself.", "The lone adatom lies 2.0 Å below the slab's highest atom but H, and so in the surface or a hollow of it.", "In r²SCAN+rVV10 the lone adatom has sunk into the surface, while 2 of the 2 atoms of the cluster that the energies use lie over 1.5 Å higher. So its bindings against lone adatoms include the cost of bringing those up, and don't say how atoms bind when they meet on top of the surface.", "On the learned potentials, bonds of the slab parted under 59% of the clusters of four that were let down on it. Such structures are many, so a lower one may well have been missed, for the lone adatom too."]}, "run_times": ["relaxations with a learned potential, and not DFT, 3 runs (73 to 74 atoms): 3 to 10 s each on one shared H100.", "search for a cluster's structures on the learned potential PET-MAD-S v1.6.0, 2 runs (73 to 74 atoms): 205 to 465 s each on 8 vCPUs (Intel Xeon).", "search for a cluster's structures on the learned potential PET-OMat-S v1.0.0, 2 runs (73 to 74 atoms): 145 to 399 s each on 8 vCPUs (AMD EPYC).", "r²SCAN+rVV10 points of a first look at a cluster, in our DFT code, 9 runs (73 to 74 atoms): 173 to 300 s each on 8 vCPUs (AMD EPYC, AMD EPYC 9755, Intel Xeon).", "r²SCAN+rVV10 points of a first look at a cluster (first steps chosen on PET-MAD-S v1.6.0, corrected to them), in our DFT code, 5 runs (73 to 74 atoms): 190 to 223 s each on 8 vCPUs (AMD EPYC, AMD EPYC 9755).", "r²SCAN+rVV10 points of a first look at a cluster (first steps chosen on PET-OMat-S v1.0.0, corrected to them), in our DFT code, 2 runs (73 to 74 atoms): 172 to 223 s each on 8 vCPUs (AMD EPYC 9755).", "r²SCAN+rVV10 points that relax a cluster, in our DFT code, 7 runs (73 to 74 atoms): 51 to 593 s each on 8 vCPUs (AMD EPYC, Intel Xeon).", "r²SCAN+rVV10 points that relax a cluster (first steps chosen on PET-OMat-S v1.0.0, corrected to them), in our DFT code (74 atoms): 273 s on 8 vCPUs (Intel Xeon).", "r²SCAN+rVV10 points that relax a cluster, with the search for lower states, in our DFT code, 3 runs (73 to 74 atoms): 525 to 712 s each on 16 vCPUs (Intel Xeon).", "r²SCAN+rVV10 points that relax a cluster, with the search for lower states (first steps chosen on PET-OMat-S v1.0.0, corrected to them), in our DFT code (74 atoms): 486 s on 16 vCPUs (AMD EPYC).", "search for a cluster's structures at the lone adatom's depth, on the learned potential PET-MAD-S v1.6.0, 2 runs (74 atoms): 123 to 130 s each on 16 vCPUs (AMD EPYC).", "search for a cluster's structures at the lone adatom's depth, on the learned potential PET-OMat-S v1.0.0, 2 runs (74 atoms): 65 to 93 s each on 16 vCPUs (AMD EPYC, Intel Xeon).", "r²SCAN+rVV10 points of a first look at a cluster (first steps chosen on PET-MAD-S v1.6.0, corrected to them), in our DFT code, 3 runs (74 atoms): 23 to 37 s each on one H100.", "r²SCAN+rVV10 points of a first look at a cluster (first steps chosen on PET-OMat-S v1.0.0, corrected to them), in our DFT code, 4 runs (74 atoms): 19 to 24 s each on one H100.", "r²SCAN+rVV10 points that relax a cluster (first steps chosen on PET-MAD-S v1.6.0, corrected to them), in our DFT code, 2 runs (74 atoms): 25 s each on one H100.", "PBEsol points that relax a cluster, with the search for lower states, in our DFT code, 2 runs (73 to 74 atoms): 264 to 824 s each on 16 vCPUs (AMD EPYC, Intel Xeon).", "rev-vdW-DF2 points that relax a cluster, with the search for lower states, in our DFT code, 2 runs (73 to 74 atoms): 294 to 998 s each on 16 vCPUs (AMD EPYC).", "HSE06+D3(BJ) single point of a cluster on its slab, with the search for lower states, in our DFT code, 2 runs (73 to 74 atoms): 788 to 1,335 s each on 32 vCPUs (AMD EPYC, Intel Xeon).", "r²SCAN+rVV10 single points of a cluster lifted off its slab, with the search for lower states, in our DFT code (2 atoms): 116 s on 8 vCPUs (AMD EPYC).", "r²SCAN+rVV10 relaxation of a clean slab in our DFT code (72 atoms): 172 s on 16 vCPUs (AMD EPYC).", "test of whether clusters break a slab's bonds, on the learned potential PET-MAD-S v1.6.0 (76 atoms): 151 s on 4 vCPUs (Intel Xeon).", "test of whether clusters break a slab's bonds, on the learned potential PET-OMat-S v1.0.0 (76 atoms): 81 s on 4 vCPUs (Intel Xeon).", "PBEsol relaxation of a clean slab in our DFT code, 2 runs (72 atoms): 30 to 645 s each on 16 vCPUs (AMD EPYC, Intel Xeon).", "rev-vdW-DF2 relaxation of a clean slab in our DFT code, 2 runs (72 atoms): 38 to 236 s each on 16 vCPUs (AMD EPYC).", "r²SCAN+rVV10 points that relax a cluster, with the search for lower states, in our DFT code (73 atoms): 31 s on one H100.", "PBEsol points that relax a cluster, with the search for lower states, in our DFT code (73 atoms): 56 s on one H100.", "rev-vdW-DF2 points that relax a cluster, with the search for lower states, in our DFT code (73 atoms): 31 s on one H100.", "HSE06+D3(BJ) single point of a cluster on its slab, with the search for lower states, in our DFT code (73 atoms): 44 s on one H100.", "r²SCAN+rVV10 single point of a clean slab, with the search for lower states, in our DFT code (72 atoms): 139 s on 16 vCPUs (AMD EPYC).", "r²SCAN+rVV10 states of a free atom in our DFT code (1 atoms): 39 s on 8 vCPUs (AMD EPYC).", "r²SCAN+rVV10 single point of a clean slab, for its band edges, in our DFT code (72 atoms): 9 s on one H200.", "PBEsol single point of a clean slab, with the search for lower states, in our DFT code (72 atoms): 320 s on 16 vCPUs (Intel Xeon).", "PBEsol states of a free atom in our DFT code (1 atoms): 24 s on 8 vCPUs (Intel Xeon).", "rev-vdW-DF2 single point of a clean slab, with the search for lower states, in our DFT code (72 atoms): 114 s on 16 vCPUs (AMD EPYC).", "rev-vdW-DF2 states of a free atom in our DFT code (1 atoms): 78 s on 8 vCPUs (Intel Xeon).", "HSE06+D3(BJ) single point of a clean slab, with the search for lower states, in our DFT code (72 atoms): 42 s on one H200.", "HSE06+D3(BJ) states of a free atom in our DFT code (1 atoms): 58 s on 8 vCPUs (Intel Xeon).", "HSE06+D3(BJ) single point of a clean slab, for its band edges, in our DFT code (72 atoms): 19 s on one H200."]}